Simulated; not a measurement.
{"subject": "Diffusion of Cl along the coincidence interface of Mo(110) with Si-terminated 3C-SiC(111)", "series": ["Solutes and the host's own atoms diffusing along the coincidence interface of Mo(110) with Si-terminated 3C-SiC(111), in which the moving element changes", "Diffusion of Cl along interfaces of Mo (bcc), in which the liner or cap changes"], "method": "Plane-wave PAW r²SCAN, at a cutoff of 450 eV, with no spin–orbit coupling, zero-point energy, tunnelling or entropy. The periodic cell has 150 sites and one defect, 8.2 Å from its images. Its size is fixed, as are the atoms at its second interface, 13.0 Å away through the Mo and 10.1 Å on the other side. The perfect crystal's cell has 128 sites, and meshes that are about as dense. A learned potential proposed the defect's forms and the hops between them, some of several atoms at once, from 4.5 Å into the Mo, where heights are negative, to 1.0 Å beyond the interface. The guest wasn't tried on the sites of the SiC or inside that, where it may lie lower. An optimiser of ours then relaxed on r²SCAN's forces the forms that might be lowest, and the forms and saddles of the lowest routes, aiming at 0.03 eV/Å, on 5 k-points and with a Gaussian smearing of 0.25 eV. Those runs had no spin. It passed by those of the host's hops that the potential, corrected by the case's DFT results, put about 0.3 eV or more under their route's top. For some lesser hop it found only a path that stays under the route's top, and no saddle. Hops in which atoms pass from site to site in a ring round the cell were left out. Each relaxed hop was traced from end to end, in steps that move no atom by more than about 1 Å, so a short one may have no points but its ends and its top. No frequencies were calculated. Each energy is a single point on 30 k-points, with a search for lower electronic states, extrapolated from a smearing of 0.15 eV. There the program solves a few k-points and interpolates to the rest, and the search's trials take a coarser mesh. The other methods are such single points on r²SCAN's deciding structures, on 30 k-points, scaled to their own volume of Mo: PBEsol (390 eV, lengths × 0.9932) and RPBE (390 eV, lengths × 1.008). Lengths, charges and moments are r²SCAN's. A route is a chain of hops that carries Cl on without end, at least partly along the named direction, and its migration barrier is its highest point over that defect's lowest form. A guest and its vacancy or extra atom travel together, within about half the cell's width, so routes on which they part are left out. Each activation energy counts from the lowest state in its own cell, so where the interface binds the mover it can have a higher one than the crystal and still carry more. An activation energy adds the cost of forming that defect from the lowest state of Cl in the same cell, with the host's atoms taken from or given to the perfect crystal.", "known_errors": "In random cases without a gap, a second search, twice as hard and on another potential, changed the easiest direction's value by 0.03 eV on average (2% of the mean value), and by over 0.1 eV in 4 of 32, and the other direction's by 0.02 eV on average (1% of the mean value), and by over 0.1 eV in 3 of 32. In tests, mostly of metals' grain boundaries, a new search in a cell of about twice the area changed the easiest direction's value by 0.15 eV on average (8% of the mean value), and by over 0.1 eV in 7 of 12, and the other direction's by 0.13 eV on average (6% of the mean value), and by over 0.1 eV in 3 of 11. One ordered boundary or interface at 0 K isn't a real one, which is more disordered and has many routes.", "lab_check": "This sort missed its lab check, of activation energies along wires' interfaces. Differences between liners or caps were off by 0.39 eV, or 128% of their measured size. Real liners and caps are often amorphous, and ours are crystals.", "clean_interface": {"method": "r²SCAN", "surface_cells_of_wire_and_partner": [6, 5], "angle_between_their_shortest_lattice_vectors_deg": 19.5, "wire_strain_percent": 0, "partner_principal_strains_percent": [2.3, 0.2], "wire_thickness_A": 13.0, "partner_thickness_A": 10.2, "wire_atoms_in_a_full_layer": 12, "wire_atoms_added_at_the_interface": -2, "wires_outer_layers": [{"atoms": 10, "spacing_from_the_partners_first_layer_A": 1.9}], "pairs_across_the_interface": {"Mo-C": {"shortest_A": 2.52, "within_2.76_A": {"pairs_per_nm2": 11.9, "mean_A": 2.53}}, "Mo-Si": {"shortest_A": 2.52, "within_3.18_A": {"pairs_per_nm2": 35.6, "mean_A": 2.62}}}, "work_of_separation_J_m2": 4.15, "parted_face": "The faces keep the interface's own arrangement or number of atoms, so they aren't both perfect.", "work_of_adhesion_against_a_perfect_face_J_m2": 3.71, "work_of_parting_one_layer_within_the_wire_J_m2": 5.89, "found_by": "learned potentials' searches over translations and the number of the wire's atoms, with the lowest forms relaxed in r²SCAN. The orientation and termination were chosen, and the interface was kept sharp."}, "doubts": ["Some of these results are doubtful; see the notes after them."], "in_the_perfect_crystal": [{"defect": "Cl on a site", "searched": {"PET-MAD": {"starts": 5, "forms": 1}, "r²SCAN": {"forms": 1}}, "forms": [{"form": "A", "Cl": {"neighbours_A": {"Mo": [2.49, 2.49, 2.49, 2.49]}, "next_atom_beyond_those_A": 2.77, "Voronoi_volume_A3": 15.7, "from_the_nearest_Mo_site_A": 0.47, "Bader_charge_e": -0.8}, "over_the_lowest_form_eV": {"r²SCAN": 0.0}}], "lowest_form_over_the_lowest_state_of_Cl_here_eV": {"r²SCAN": 0.0, "PBEsol": 0.0, "RPBE": 0.0}}, {"defect": "Cl in place of Mo, with one Mo vacancy", "not_calculated": "The learned potential put this defect's forms, and any routes that it found, over 1 eV above another's."}, {"defect": "Cl as an interstitial, or on a site beside an interstitial Mo atom", "searched": {"PET-MAD": {"starts": 42, "forms": 2, "paths": 99}, "r²SCAN": {"forms": 2, "paths": 4, "further_tops_looked_at": 4}}, "forms": [{"form": "A", "Cl": {"neighbours_A": {"Mo": [2.17, 2.17, 2.17, 2.17]}, "next_atom_beyond_those_A": 2.86, "Voronoi_volume_A3": 12.3, "from_the_nearest_Mo_site_A": 1.76, "Bader_charge_e": -0.99}, "over_the_lowest_form_eV": {"r²SCAN": 0.0}}], "lowest_form_over_the_lowest_state_of_Cl_here_eV": {"r²SCAN": 2.98, "PBEsol": 3.1, "RPBE": 2.92}, "main_hops": [{"hop": 1, "between_forms": ["A", "A"], "atoms_that_move_A": [["Cl", 1.11]], "Cl_at_the_top": {"neighbours_A": {"Mo": [2.15, 2.15, 2.17, 2.38, 2.4]}, "next_atom_beyond_those_A": 2.9, "Voronoi_volume_A3": 12.5, "Bader_charge_e": -0.99}, "top_over_its_two_ends_eV": {"r²SCAN": [0.09, 0.09]}, "top_over_the_lowest_form_eV": {"r²SCAN": 0.09}}], "lowest_route_in_any_direction": {"hops_in_a_repeat": 3, "repeat_A": 2.74, "highest_hop": 1, "migration_barrier_eV": {"r²SCAN": 0.09, "PBEsol": 0.06, "RPBE": 0.08}}}], "at_the_interface": [{"defect": "Cl on a site", "searched": {"PET-MAD": {"starts": 27, "forms": 11}, "r²SCAN": {"forms": 1}}, "forms": [{"form": "A", "Cl": {"height_A": -1.38, "neighbours_A": {"Mo": [2.42, 2.49, 2.49, 2.51, 2.74], "Si": [2.84, 2.86]}, "next_atom_beyond_those_A": 3.11, "Voronoi_volume_A3": 17.2, "from_the_nearest_Mo_site_A": 0.99, "Bader_charge_e": -0.76}, "over_the_lowest_form_eV": {"r²SCAN": 0.0}}], "lowest_form_over_the_lowest_state_of_Cl_here_eV": {"r²SCAN": 0.0, "PBEsol": 0.0, "RPBE": 0.0}}, {"defect": "Cl in place of Mo, with one Mo vacancy", "searched": {"PET-MAD": {"starts": 249, "forms": 267, "paths": 687}, "r²SCAN": {"forms": 37, "paths": 22, "further_tops_looked_at": 21}}, "forms": [{"form": "A", "Cl": {"height_A": -1.43, "neighbours_A": {"Mo": [2.41, 2.52, 2.56, 2.65], "Si": [2.7]}, "next_atom_beyond_those_A": 3.06, "Voronoi_volume_A3": 19.1, "from_the_nearest_Mo_site_A": 1.11, "Bader_charge_e": -0.73}, "emptiest_Mo_site_before_it_was_emptied": {"height_A": -0.94, "neighbours_A": {"Mo": [2.46, 2.75, 2.91, 3.08, 3.08], "C": [2.53], "Si": [2.56, 2.59, 2.7]}, "next_atom_beyond_those_A": 3.13, "Voronoi_volume_A3": 16.5}, "nearest_atom_to_that_site_now_A": 1.89, "Cl_to_that_A": 1.89, "over_the_lowest_form_eV": {"r²SCAN": 0.0}}, {"form": "B", "Cl": {"height_A": -1.45, "neighbours_A": {"Mo": [2.41, 2.55, 2.56, 2.67], "Si": [2.71]}, "next_atom_beyond_those_A": 3.03, "Voronoi_volume_A3": 19.1, "from_the_nearest_Mo_site_A": 1.25, "Bader_charge_e": -0.73}, "emptiest_Mo_site_before_it_was_emptied": {"height_A": -0.94, "neighbours_A": {"Mo": [2.45, 2.75, 3.0, 3.02, 3.05], "Si": [2.52, 2.62, 2.75], "C": [2.53]}, "next_atom_beyond_those_A": 3.13, "Voronoi_volume_A3": 16.7}, "nearest_atom_to_that_site_now_A": 1.77, "Cl_to_that_A": 1.77, "over_the_lowest_form_eV": {"r²SCAN": 0.06}}, {"form": "C", "Cl": {"height_A": -1.28, "neighbours_A": {"Mo": [2.39, 2.41, 2.44, 2.61], "Si": [2.67, 2.96], "C": [2.92]}, "next_atom_beyond_those_A": 3.16, "Voronoi_volume_A3": 17.3, "from_the_nearest_Mo_site_A": 0.71, "Bader_charge_e": -0.76}, "emptiest_Mo_site_before_it_was_emptied": {"height_A": -0.94, "neighbours_A": {"Mo": [2.45, 2.75, 3.0, 3.02, 3.05], "Si": [2.52, 2.62, 2.75], "C": [2.53]}, "next_atom_beyond_those_A": 3.13, "Voronoi_volume_A3": 16.7}, "nearest_atom_to_that_site_now_A": 2.33, "Cl_to_that_A": 3.13, "over_the_lowest_form_eV": {"r²SCAN": 0.91}}, {"form": "D", "Cl": {"height_A": -2.25, "neighbours_A": {"Mo": [2.43, 2.52, 2.53]}, "next_atom_beyond_those_A": 2.83, "Voronoi_volume_A3": 20.4, "from_the_nearest_Mo_site_A": 0.92, "Bader_charge_e": -0.71}, "emptiest_Mo_site_before_it_was_emptied": {"height_A": -0.95, "neighbours_A": {"C": [2.52], "Si": [2.58, 2.63, 2.64], "Mo": [2.61, 2.63]}, "next_atom_beyond_those_A": 2.96, "Voronoi_volume_A3": 16.7}, "nearest_atom_to_that_site_now_A": 1.98, "Cl_to_that_A": 1.98, "over_the_lowest_form_eV": {"r²SCAN": 1.43}}, {"form": "E", "Cl": {"height_A": -1.67, "neighbours_A": {"Mo": [2.42, 2.43, 2.47, 2.53]}, "next_atom_beyond_those_A": 3.04, "Voronoi_volume_A3": 19.6, "from_the_nearest_Mo_site_A": 1.59, "Bader_charge_e": -0.74}, "emptiest_Mo_site_before_it_was_emptied": {"height_A": -3.15, "neighbours_A": {"Mo": [2.6, 2.69, 2.7, 2.73, 2.76, 2.8, 2.85, 2.91, 3.0, 3.02, 3.16, 3.21, 3.21]}, "next_atom_beyond_those_A": 4.16, "Voronoi_volume_A3": 16.0}, "nearest_atom_to_that_site_now_A": 2.0, "Cl_to_that_A": 2.0, "over_the_lowest_form_eV": {"r²SCAN": 1.49}}, {"form": "F", "Cl": {"height_A": -1.86, "neighbours_A": {"Mo": [2.37, 2.41, 2.46, 2.65]}, "next_atom_beyond_those_A": 2.95, "Voronoi_volume_A3": 19.7, "from_the_nearest_Mo_site_A": 1.29, "Bader_charge_e": -0.75}, "emptiest_Mo_site_before_it_was_emptied": {"height_A": -3.15, "neighbours_A": {"Mo": [2.6, 2.69, 2.7, 2.73, 2.76, 2.8, 2.85, 2.91, 3.0, 3.02, 3.16, 3.21, 3.21]}, "next_atom_beyond_those_A": 4.16, "Voronoi_volume_A3": 16.0}, "nearest_atom_to_that_site_now_A": 1.64, "Cl_to_that_A": 1.64, "over_the_lowest_form_eV": {"r²SCAN": 1.61}}, {"form": "G", "Cl": {"height_A": -1.44, "neighbours_A": {"Mo": [2.37, 2.49, 2.51, 2.57, 2.65], "Si": [2.83, 2.97], "C": [3.06]}, "next_atom_beyond_those_A": 3.39, "Voronoi_volume_A3": 16.9, "from_the_nearest_Mo_site_A": 0.83, "Bader_charge_e": -0.76}, "emptiest_Mo_site_before_it_was_emptied": {"height_A": -0.95, "neighbours_A": {"C": [2.52], "Si": [2.58, 2.63, 2.64], "Mo": [2.61, 2.63]}, "next_atom_beyond_those_A": 2.96, "Voronoi_volume_A3": 16.7}, "nearest_atom_to_that_site_now_A": 2.51, "Cl_to_that_A": 5.3, "over_the_lowest_form_eV": {"r²SCAN": 1.78}}], "lowest_form_over_the_lowest_state_of_Cl_here_eV": {"r²SCAN": 0.53, "PBEsol": 0.66, "RPBE": 0.44}, "main_hops": [{"hop": 1, "between_forms": ["F", "E"], "atoms_that_move_A": [["Cl", 1.14]], "Cl_at_the_top": {"height_A": -1.93, "neighbours_A": {"Mo": [2.34, 2.37, 2.55]}, "next_atom_beyond_those_A": 3.05, "Voronoi_volume_A3": 20.3, "Bader_charge_e": -0.74}, "top_over_its_two_ends_eV": {"r²SCAN": [0.33, 0.45]}, "top_over_the_lowest_form_eV": {"r²SCAN": 1.94}}, {"hop": 2, "between_forms": ["one that isn't listed", "one that isn't listed"], "atoms_that_move_A": [["Mo", 3.26]], "Mo_at_the_top": {"height_A": -1.3, "neighbours_A": {"Mo": [2.41, 2.64, 2.69, 2.88, 3.05], "Si": [2.49], "Cl": [2.82]}, "next_atom_beyond_those_A": 3.17, "Voronoi_volume_A3": 18.7, "Bader_charge_e": 0.18}, "top_over_the_lowest_form_eV": {"r²SCAN": 2.68}}, {"hop": 3, "between_forms": ["F", "C"], "atoms_that_move_A": [["Mo", 2.66], ["Mo", 2.33]], "Mo_at_the_top": {"height_A": -3.16, "neighbours_A": {"Cl": [2.44], "Mo": [2.54, 2.61, 2.65, 2.74, 2.77, 2.84, 3.03, 3.12]}, "next_atom_beyond_those_A": 3.6, "Voronoi_volume_A3": 16.6, "Bader_charge_e": 0.14}, "top_over_its_two_ends_eV": {"r²SCAN": [1.17, 1.87]}, "top_over_the_lowest_form_eV": {"r²SCAN": 2.78}}, {"hop": 4, "between_forms": ["one that isn't listed", "one that isn't listed"], "atoms_that_move_A": [["Mo", 3.34]], "Mo_at_the_top": {"height_A": -1.29, "neighbours_A": {"Mo": [2.37, 2.6, 2.61], "Cl": [2.41], "Si": [2.6]}, "next_atom_beyond_those_A": 3.05, "Voronoi_volume_A3": 18.5, "Bader_charge_e": 0.31}, "top_over_the_lowest_form_eV": {"r²SCAN": 3.18}}, {"hop": 5, "between_forms": ["D", "G"], "atoms_that_move_A": [["Mo", 2.51], ["Mo", 2.44], ["Cl", 2.02]], "Cl_at_the_top": {"height_A": -1.64, "neighbours_A": {"Mo": [2.34, 2.48, 2.57, 2.62]}, "next_atom_beyond_those_A": 2.92, "Voronoi_volume_A3": 18.0, "Bader_charge_e": -0.72}, "top_over_its_two_ends_eV": {"r²SCAN": [1.79, 1.43]}, "top_over_the_lowest_form_eV": {"r²SCAN": 3.21}}], "lowest_route_along_[-111]": {"hops_in_a_repeat": 12, "repeat_A": {"[-111]": 5.46, "[1-12]": 0.0}, "highest_hop": 3, "migration_barrier_eV": {"r²SCAN": 2.78, "PBEsol": 2.46, "RPBE": 2.47}}, "lowest_route_along_[1-12]": {"hops_in_a_repeat": 18, "repeat_A": {"[-111]": 2.73, "[1-12]": 7.72}, "highest_hop": 5, "migration_barrier_eV": {"r²SCAN": 3.21, "PBEsol": 3.15, "RPBE": 2.97}}}, {"defect": "Cl as an interstitial, or on a site beside an interstitial Mo atom", "searched": {"PET-MAD": {"starts": 263, "forms": 84, "paths": 1061}, "r²SCAN": {"forms": 15, "paths": 12, "further_tops_looked_at": 50}}, "forms": [{"form": "A", "Cl": {"height_A": -1.41, "neighbours_A": {"Mo": [2.37, 2.39, 2.4, 2.49, 2.58, 2.62]}, "next_atom_beyond_those_A": 2.95, "Voronoi_volume_A3": 14.3, "from_the_nearest_Mo_site_A": 1.78, "Bader_charge_e": -0.85}, "over_the_lowest_form_eV": {"r²SCAN": 0.0}}, {"form": "B", "Cl": {"height_A": -1.38, "neighbours_A": {"Mo": [2.33, 2.37, 2.39, 2.41, 2.48]}, "next_atom_beyond_those_A": 2.91, "Voronoi_volume_A3": 14.3, "from_the_nearest_Mo_site_A": 1.79, "Bader_charge_e": -0.84}, "over_the_lowest_form_eV": {"r²SCAN": 0.06}}, {"form": "C", "Cl": {"height_A": -1.39, "neighbours_A": {"Mo": [2.37, 2.37, 2.39, 2.41, 2.7, 2.99, 3.02], "Si": [2.92, 2.98, 3.02]}, "next_atom_beyond_those_A": 3.4, "Voronoi_volume_A3": 14.7, "from_the_nearest_Mo_site_A": 1.54, "Bader_charge_e": -0.83}, "host_atoms_well_off_their_sites": 1, "over_the_lowest_form_eV": {"r²SCAN": 0.3}}, {"form": "D", "Cl": {"height_A": -1.39, "neighbours_A": {"Mo": [2.29, 2.31, 2.32, 2.35, 2.6], "Si": [2.61]}, "next_atom_beyond_those_A": 3.08, "Voronoi_volume_A3": 14.4, "from_the_nearest_Mo_site_A": 1.09, "Bader_charge_e": -0.9}, "Mo_atom_farthest_off_a_site": {"height_A": -1.23, "neighbours_A": {"Cl": [2.29], "Mo": [2.43, 2.55, 2.59, 2.87], "Si": [2.62, 2.71]}, "next_atom_beyond_those_A": 3.0, "Voronoi_volume_A3": 15.0, "from_the_nearest_Mo_site_A": 1.36}, "Cl_to_that_A": 2.29, "host_atoms_well_off_their_sites": 1, "over_the_lowest_form_eV": {"r²SCAN": 1.13}}, {"form": "E", "Cl": {"height_A": -0.84, "neighbours_A": {"Si": [2.15], "Mo": [2.42, 2.42, 2.45, 2.67]}, "next_atom_beyond_those_A": 2.98, "Voronoi_volume_A3": 15.8, "from_the_nearest_Mo_site_A": 1.34, "Bader_charge_e": -0.97}, "host_atoms_well_off_their_sites": 1, "over_the_lowest_form_eV": {"r²SCAN": 1.47}}, {"form": "F", "Cl": {"height_A": -1.28, "neighbours_A": {"Mo": [2.34, 2.34, 2.36, 2.42]}, "next_atom_beyond_those_A": 2.73, "Voronoi_volume_A3": 14.9, "from_the_nearest_Mo_site_A": 1.19, "Bader_charge_e": -0.82}, "Mo_atom_farthest_off_a_site": {"height_A": -1.3, "neighbours_A": {"Mo": [2.41, 2.45, 2.77, 2.79, 2.85], "Cl": [2.42], "Si": [2.5]}, "next_atom_beyond_those_A": 3.18, "Voronoi_volume_A3": 15.5, "from_the_nearest_Mo_site_A": 1.53}, "Cl_to_that_A": 2.42, "host_atoms_well_off_their_sites": 2, "over_the_lowest_form_eV": {"r²SCAN": 1.68}}], "lowest_form_over_the_lowest_state_of_Cl_here_eV": {"r²SCAN": 0.87, "PBEsol": 0.79, "RPBE": 0.89}, "main_hops": [{"hop": 1, "between_forms": ["B", "one that isn't listed"], "atoms_that_move_A": [["Cl", 1.5], ["Mo", 1.01]], "Cl_at_the_top": {"height_A": -1.61, "neighbours_A": {"Mo": [2.29, 2.31, 2.33, 2.6, 2.68, 2.81, 2.85, 2.99], "Si": [2.82]}, "next_atom_beyond_those_A": 3.4, "Voronoi_volume_A3": 14.3, "Bader_charge_e": -0.89}, "top_over_the_lowest_form_eV": {"r²SCAN": 1.5}}, {"hop": 2, "between_forms": ["D", "C"], "atoms_that_move_A": [["Cl", 1.57], ["Mo", 1.34]], "Cl_at_the_top": {"height_A": -1.63, "neighbours_A": {"Mo": [2.27, 2.29, 2.34, 2.45, 2.49]}, "next_atom_beyond_those_A": 2.82, "Voronoi_volume_A3": 14.6, "Bader_charge_e": -0.88}, "top_over_its_two_ends_eV": {"r²SCAN": [0.44, 1.27]}, "top_over_the_lowest_form_eV": {"r²SCAN": 1.57}}, {"hop": 3, "between_forms": ["E", "F"], "atoms_that_move_A": [["Cl", 1.56], ["Mo", 0.96]], "Cl_at_the_top": {"height_A": -1.33, "neighbours_A": {"Mo": [2.36, 2.36, 2.39, 2.39, 2.73, 2.85], "Si": [2.54]}, "next_atom_beyond_those_A": 3.12, "Voronoi_volume_A3": 14.4, "Bader_charge_e": -0.92}, "top_over_its_two_ends_eV": {"r²SCAN": [0.56, 0.36]}, "top_over_the_lowest_form_eV": {"r²SCAN": 2.04}}], "lowest_route_along_[-111]": {"hops_in_a_repeat": 6, "repeat_A": {"[-111]": 5.46, "[1-12]": 0.0}, "highest_hop": 2, "migration_barrier_eV": {"r²SCAN": 1.57, "PBEsol": 1.46, "RPBE": 1.38}}, "lowest_route_along_[1-12]": {"hops_in_a_repeat": 6, "repeat_A": {"[-111]": 2.73, "[1-12]": 7.72}, "highest_hop": 3, "migration_barrier_eV": {"r²SCAN": 2.04, "PBEsol": 1.82, "RPBE": 1.82}}}], "result": {"in the perfect crystal": {"carried_in_r²SCAN_by": "Cl as an interstitial, or on a site beside an interstitial Mo atom", "activation_energy_eV": {"r²SCAN": 3.07, "PBEsol": 3.16, "RPBE": 2.99}}, "along [-111]": {"carried_in_r²SCAN_by": "Cl as an interstitial, or on a site beside an interstitial Mo atom", "activation_energy_eV": {"r²SCAN": 2.44, "PBEsol": 2.25, "RPBE": 2.28}}, "along [1-12]": {"carried_in_r²SCAN_by": "Cl as an interstitial, or on a site beside an interstitial Mo atom", "activation_energy_eV": {"r²SCAN": 2.91, "PBEsol": 2.61, "RPBE": 2.72}}, "segregation_energy_eV_negative_if_bound": {"r²SCAN": -2.62, "PBEsol": -2.11, "RPBE": -2.25}, "easiest_top_over_the_lowest_state_in_the_perfect_crystal_eV": {"r²SCAN": -0.19, "PBEsol": 0.14, "RPBE": 0.03}, "easiest_direction_less_the_perfect_crystal_eV": {"r²SCAN": -0.63, "PBEsol": -0.92, "RPBE": -0.72}, "agreement": "The methods agree on the sign. In r²SCAN, PBEsol and RPBE the activation energy is lower along the interface. They span 0.29 eV, or 32% of the largest.", "with_the_segregation_energy_counted": {"about": "That difference plus the segregation energy is the change in the activation energy of the flux of Cl, while it's dilute and in equilibrium with the perfect crystal. A strongly bound one soon fills its sites, and then gains less.", "easiest_direction_less_the_perfect_crystal_eV": {"r²SCAN": -3.25, "PBEsol": -3.03, "RPBE": -2.97}, "agreement": "The methods agree on the sign. In r²SCAN, PBEsol and RPBE that flux has a lower activation energy along the interface. They span 0.28 eV, or 9% of the largest."}, "log10_rates": {"about": "The common logarithm of (kT/h) exp(−E/kT), per second, with that activation energy as E. The prefactor is assumed, and entropies and correlation are left out, so it may be off by a few powers of ten.", "at_100_C": {"easiest direction": {"r²SCAN": -20.1, "PBEsol": -17.5, "RPBE": -17.9, "spread": 2.6}, "perfect crystal": {"r²SCAN": -28.6, "PBEsol": -29.8, "RPBE": -27.5, "spread": 2.3}}, "at_400_C": {"easiest direction": {"r²SCAN": -5.1, "PBEsol": -3.7, "RPBE": -3.9, "spread": 1.4}, "perfect crystal": {"r²SCAN": -9.8, "PBEsol": -10.5, "RPBE": -9.2, "spread": 1.3}}}}, "structures": {"of": "Cl as an interstitial, or on a site beside an interstitial Mo atom, at the interface, relaxed in r²SCAN", "cell_A": [[-2.7286, 7.7175, 0.0], [-10.9142, 0.0, 0.0], [0.1092, -0.5503, 23.1472]], "interface_at_z_A": 11.57, "symbols": "Si Si Si Si Si Si Si Si Si Si C C C C C C C C C C Mo Mo Mo Mo Mo Mo Mo Mo Mo Mo Mo Mo Si Si Si Si Si Si Si Si Si Si C C C C C C C C C C Si Si Si Si Si Si Si Si Si Si C C C C C C C C C C Si Si Si Si Si Si Si Si Si Si C C C C C C C C C C Mo Mo Mo Mo Mo Mo Mo Mo Mo Mo Mo Mo Mo Mo Mo Mo Mo Mo Mo Mo Mo Mo Mo Mo Mo Mo Mo Mo Mo Mo Mo Mo Mo Mo Mo Mo Mo Mo Mo Mo Mo Mo Mo Mo Mo Mo Mo Mo Mo Mo Mo Mo Mo Mo Mo Mo Mo Mo Cl", "lowest_form_A": [[2.73, -4.57, 20.08], [2.73, -1.49, 20.02], [5.46, -6.15, 20.09], [5.44, -3.02, 20.08], [8.15, -7.68, 20.03], [8.19, -4.57, 20.08], [8.18, -1.49, 20.02], [10.92, -6.15, 20.09], [10.9, -3.02, 20.08], [2.69, -7.68, 20.03], [3.64, -3.02, 20.58], [6.36, -7.69, 20.55], [6.38, -4.57, 20.77], [6.39, -1.48, 20.67], [9.07, -6.13, 20.8], [9.09, -3.02, 20.58], [11.82, -7.69, 20.55], [11.84, -4.57, 20.77], [0.93, -1.48, 20.67], [3.62, -6.13, 20.8], [1.3, -2.69, 22.59], [3.32, -7.82, 22.62], [2.3, -5.28, 22.69], [4.06, -2.7, 22.7], [6.01, -7.83, 22.69], [5.06, -5.27, 22.64], [6.76, -2.69, 22.59], [8.78, -7.82, 22.62], [7.76, -5.28, 22.69], [9.51, -2.7, 22.7], [11.47, -7.83, 22.69], [10.52, -5.27, 22.64], [2.61, -7.69, 12.59], [2.6, -4.6, 12.56], [2.56, -1.56, 12.62], [5.29, -6.14, 12.51], [5.29, -3.0, 12.61], [8.08, -7.71, 12.54], [8.08, -4.56, 12.52], [8.06, -1.5, 12.53], [10.86, -6.16, 12.59], [10.78, -3.08, 12.56], [3.51, -6.14, 13.18], [3.51, -3.06, 13.22], [6.25, -7.67, 13.11], [6.25, -4.6, 13.12], [6.26, -1.5, 13.2], [8.98, -6.13, 13.11], [8.98, -3.04, 13.17], [11.72, -7.7, 13.22], [11.72, -4.6, 13.2], [0.78, -1.53, 13.22], [0.82, -1.52, 15.09], [3.55, -6.14, 15.06], [3.55, -3.06, 15.1], [6.29, -7.68, 15.03], [6.28, -4.59, 15.03], [6.29, -1.5, 15.07], [9.01, -6.13, 15.03], [9.01, -3.05, 15.06], [11.75, -7.69, 15.09], [11.74, -4.6, 15.08], [4.48, -7.68, 15.65], [4.48, -4.6, 15.67], [4.48, -1.5, 15.66], [7.2, -6.14, 15.64], [7.2, -3.06, 15.65], [9.94, -7.66, 15.66], [9.93, -4.59, 15.66], [9.94, -1.51, 15.68], [12.66, -6.14, 15.68], [1.75, -3.06, 15.68], [1.77, -3.05, 17.57], [4.51, -7.67, 17.55], [4.5, -4.59, 17.57], [4.5, -1.5, 17.56], [7.22, -6.13, 17.55], [7.23, -3.05, 17.55], [9.96, -7.67, 17.55], [9.95, -4.58, 17.57], [9.96, -1.51, 17.57], [12.68, -6.13, 17.57], [2.69, -1.5, 18.12], [5.41, -6.12, 18.18], [5.44, -3.05, 18.16], [8.16, -7.67, 18.15], [8.14, -4.6, 18.17], [8.14, -1.5, 18.12], [10.87, -6.12, 18.18], [10.89, -3.05, 18.17], [2.71, -7.67, 18.15], [2.69, -4.6, 18.18], [11.31, -3.41, 1.7], [10.42, -0.84, 1.71], [12.25, -5.98, 1.68], [3.12, -3.43, 1.66], [2.21, -0.86, 1.71], [4.06, -6.0, 1.71], [5.85, -3.41, 1.7], [4.97, -0.84, 1.71], [6.79, -5.98, 1.67], [8.57, -3.43, 1.66], [7.67, -0.86, 1.7], [9.52, -6.0, 1.71], [10.43, -4.69, 3.9], [9.53, -2.11, 3.92], [11.34, -7.27, 3.93], [2.24, -4.7, 3.91], [1.34, -2.14, 3.9], [3.15, -7.27, 3.91], [4.97, -4.7, 3.9], [4.06, -2.12, 3.92], [5.88, -7.28, 3.92], [7.7, -4.69, 3.91], [6.81, -2.13, 3.9], [8.61, -7.27, 3.9], [9.53, -5.96, 6.12], [8.65, -3.4, 6.13], [7.73, -0.82, 6.11], [12.27, -5.96, 6.11], [11.37, -3.4, 6.13], [10.46, -0.83, 6.13], [4.06, -5.97, 6.11], [3.19, -3.41, 6.13], [2.27, -0.82, 6.12], [6.82, -5.96, 6.1], [5.91, -3.41, 6.12], [5.01, -0.84, 6.12], [8.7, -7.3, 8.31], [7.8, -4.63, 8.34], [6.91, -2.17, 8.38], [11.33, -7.18, 8.33], [10.47, -4.62, 8.36], [9.62, -2.04, 8.4], [3.16, -7.29, 8.42], [2.31, -4.69, 8.37], [1.46, -2.13, 8.41], [5.84, -7.23, 8.21], [4.95, -4.69, 8.35], [4.2, -2.11, 8.37], [8.89, -3.08, 10.61], [3.41, -3.14, 10.55], [6.11, -1.41, 10.63], [0.62, -1.53, 10.68], [5.94, -8.22, 10.54], [11.9, -7.81, 10.61], [9.53, -6.14, 10.54], [3.6, -6.08, 10.62], [6.06, -4.15, 10.6], [11.78, -4.54, 10.6], [7.19, -6.21, 10.16]], "top_of_the_easiest_route_A": [[2.73, -4.57, 20.08], [2.73, -1.49, 20.02], [5.46, -6.15, 20.09], [5.44, -3.02, 20.08], [8.15, -7.68, 20.03], [8.19, -4.57, 20.08], [8.18, -1.49, 20.02], [10.92, -6.15, 20.09], [10.9, -3.02, 20.08], [2.69, -7.68, 20.03], [3.64, -3.02, 20.58], [6.36, -7.69, 20.55], [6.38, -4.57, 20.77], [6.39, -1.48, 20.67], [9.07, -6.13, 20.8], [9.09, -3.02, 20.58], [11.82, -7.69, 20.55], [11.84, -4.57, 20.77], [0.93, -1.48, 20.67], [3.62, -6.13, 20.8], [1.3, -2.69, 22.59], [3.32, -7.82, 22.62], [2.3, -5.28, 22.69], [4.06, -2.7, 22.7], [6.01, -7.83, 22.69], [5.06, -5.27, 22.64], [6.76, -2.69, 22.59], [8.78, -7.82, 22.62], [7.76, -5.28, 22.69], [9.51, -2.7, 22.7], [11.47, -7.83, 22.69], [10.52, -5.27, 22.64], [2.63, -7.68, 12.57], [2.58, -4.53, 12.6], [2.58, -1.48, 12.53], [5.34, -6.12, 12.5], [5.36, -3.0, 12.53], [8.14, -7.64, 12.59], [8.08, -4.59, 12.54], [8.14, -1.5, 12.62], [10.86, -6.15, 12.58], [10.77, -3.07, 12.62], [3.53, -6.1, 13.16], [3.55, -3.0, 13.14], [6.3, -7.66, 13.12], [6.26, -4.58, 13.14], [6.3, -1.48, 13.21], [9.04, -6.1, 13.18], [8.99, -3.07, 13.22], [11.76, -7.67, 13.24], [11.72, -4.58, 13.22], [0.81, -1.51, 13.2], [0.84, -1.5, 15.08], [3.56, -6.12, 15.05], [3.57, -3.02, 15.05], [6.3, -7.66, 15.03], [6.29, -4.58, 15.04], [6.31, -1.49, 15.07], [9.04, -6.11, 15.07], [9.02, -3.05, 15.1], [11.76, -7.67, 15.1], [11.75, -4.58, 15.1], [4.49, -7.66, 15.64], [4.48, -4.57, 15.65], [4.49, -1.49, 15.65], [7.22, -6.12, 15.65], [7.21, -3.05, 15.67], [9.95, -7.66, 15.67], [9.94, -4.58, 15.7], [9.95, -1.5, 15.69], [12.67, -6.12, 15.69], [1.77, -3.04, 15.66], [1.79, -3.04, 17.56], [4.52, -7.66, 17.54], [4.5, -4.57, 17.56], [4.51, -1.5, 17.56], [7.23, -6.12, 17.56], [7.23, -3.04, 17.56], [9.97, -7.66, 17.56], [9.96, -4.58, 17.59], [9.97, -1.5, 17.57], [12.69, -6.12, 17.58], [2.69, -1.49, 18.12], [5.42, -6.11, 18.18], [5.44, -3.04, 18.17], [8.17, -7.66, 18.15], [8.15, -4.59, 18.18], [8.15, -1.5, 18.12], [10.87, -6.11, 18.19], [10.9, -3.04, 18.18], [2.72, -7.66, 18.15], [2.7, -4.59, 18.18], [11.3, -3.42, 1.7], [10.42, -0.85, 1.71], [12.25, -5.99, 1.68], [3.11, -3.44, 1.66], [2.2, -0.87, 1.7], [4.05, -6.01, 1.71], [5.84, -3.42, 1.7], [4.96, -0.85, 1.71], [6.79, -5.99, 1.67], [8.56, -3.44, 1.66], [7.66, -0.87, 1.7], [9.51, -6.0, 1.7], [10.42, -4.71, 3.89], [9.51, -2.13, 3.92], [11.33, -7.29, 3.92], [2.23, -4.72, 3.91], [1.33, -2.16, 3.9], [3.14, -7.28, 3.91], [4.96, -4.71, 3.89], [4.05, -2.14, 3.91], [5.86, -7.29, 3.91], [7.69, -4.71, 3.9], [6.79, -2.15, 3.89], [8.6, -7.29, 3.89], [9.53, -5.97, 6.09], [8.62, -3.43, 6.11], [7.71, -0.86, 6.11], [12.25, -5.99, 6.12], [11.34, -3.42, 6.13], [10.44, -0.85, 6.13], [4.04, -5.99, 6.13], [3.17, -3.45, 6.13], [2.23, -0.86, 6.08], [6.81, -5.98, 6.06], [5.89, -3.45, 6.12], [5.01, -0.88, 6.06], [8.67, -7.27, 8.26], [7.76, -4.74, 8.38], [6.85, -2.28, 8.38], [11.29, -7.22, 8.35], [10.43, -4.68, 8.38], [9.55, -2.09, 8.36], [3.08, -7.3, 8.43], [2.27, -4.7, 8.41], [1.41, -2.17, 8.38], [5.91, -7.26, 8.08], [4.98, -4.78, 8.41], [4.12, -2.18, 8.3], [8.85, -3.15, 10.56], [3.45, -3.17, 10.61], [6.48, -1.4, 10.75], [0.39, -1.67, 10.6], [5.1, -7.78, 10.39], [11.85, -7.81, 10.63], [9.24, -6.01, 10.64], [3.38, -5.97, 10.72], [6.29, -4.43, 10.65], [11.68, -4.54, 10.65], [4.57, -0.42, 9.94]]}, "notes_on_the_results": {"doubts": ["For Cl in place of Mo, with one Mo vacancy, at the interface: its highest hop along [1-12] moves 3 atoms at once, by 7.0 Å in all, in a cell only 8.2 Å wide, so its barrier may depend on that width."]}, "run_times": ["search for forms and paths on the learned potential PET-MAD, 29 runs (127 to 151 atoms): 2 to 2,243 s each on 8 vCPUs (AMD EPYC, Intel Xeon).", "search for forms and paths on the learned potential PET-MAD, 2 runs (149 to 151 atoms): 3,942 to 4,607 s each on 16 vCPUs (Intel Xeon).", "r²SCAN relaxations of forms, paths and saddles in the DFT code, 129 runs (128 to 151 atoms): 164 to 8,407 s each on 8 vCPUs (AMD EPYC, AMD EPYC 9755, Intel Xeon, Intel Xeon Platinum 8488C).", "r²SCAN single point, with a search for lower electronic states, in the DFT code, 10 runs (150 to 151 atoms): 33 to 67 s each on one H100.", "PBEsol stresses of the perfect crystal, for its lattice, in the DFT code (1 atoms): 5 s on 16 vCPUs (AMD EPYC).", "PBEsol single point, with a search for lower electronic states, in the DFT code, 9 runs (149 to 151 atoms): 19 to 30 s each on one H100.", "RPBE stresses of the perfect crystal, for its lattice, in the DFT code (1 atoms): 4 s on 16 vCPUs (AMD EPYC).", "RPBE single point, with a search for lower electronic states, in the DFT code, 9 runs (149 to 151 atoms): 20 to 34 s each on one H100.", "r²SCAN single point, with a search for lower electronic states, in the DFT code, 16 runs (128 to 149 atoms): 265 to 989 s each on 16 vCPUs (AMD EPYC, Intel Xeon).", "r²SCAN single point, with a search for lower electronic states, in the DFT code (150 atoms): 35 s on one H200.", "PBEsol single point, with a search for lower electronic states, in the DFT code, 2 runs (128 to 150 atoms): 23 to 24 s each on one H200.", "RPBE single point, with a search for lower electronic states, in the DFT code, 2 runs (128 to 150 atoms): 18 to 21 s each on one H200.", "PBEsol single point, with a search for lower electronic states, in the DFT code, 3 runs (128 to 129 atoms): 278 to 486 s each on 16 vCPUs (Intel Xeon).", "RPBE single point, with a search for lower electronic states, in the DFT code, 3 runs (128 to 129 atoms): 209 to 418 s each on 16 vCPUs (AMD EPYC, Intel Xeon, Intel Xeon 6975P-C)."]}